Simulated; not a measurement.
{"series": "Reactions of Ta(CH3)3Cl2 in the gas: insertion at Ta–Cl", "what_changes": "the other molecule", "about": "These values are gathered from the members' own records, and the series may have further members that aren't given here. A pair of members is compared in the methods that have both. The methods disagree on it if two put it in opposite orders, each by more than any stated margin, and it's otherwise too close to tell if one is within that margin. Signs are counted likewise. A percentage is null where the mean size is within the margin. Agreement between methods doesn't show that they're right.", "quantities": [{"quantity": "the reaction's enthalpy at 298 K, in kJ/mol", "methods_and_checks": ["Single points in def2-TZVPD in PySCF, on ωB97X-D3(BJ) structures (or in a few cases ωB97X-V's) that the learned potential OrbMol-v2 proposed, with harmonic thermal terms. Each is one reaction of free molecules in the gas, which was listed by rule, and the pair may react faster in another way. Against measurements on small molecules, ωB97M-V missed three of our five marks. Its reaction enthalpies are off by 7 kJ/mol on average (8%) in 27 cases with no transition metal, which passed, and by 20 (24%) in 14 with one, which missed. Its 16 rates of abstraction are off threefold on average, which passed. Its 12 other rates are off twentyfold, and their changes between like cases by 106%, which missed. The worst are its only two of transition metals: Ti(NMe2)4 with NH3 is ten million times too slow, for no known reason, and Fe(CO)4 with H2, which changes spin, 20,000 times too fast. Its 20 activation energies are off by 7 kJ/mol (42%), which missed. In that order CCSD(T), which lacks that Ti case, is off by 6%, 16%, elevenfold, eightfold and 21%. Four more cases have no calculated rate. Nearly all the rates are of silanes and germanes, and none is of Mo, W, Ru, Rh or Ir, nor of an exchange between centres, a silylation, an addition to an oxo or a transfer of O."], "members": [{"member": "Ta(CH3)3Cl2 + GeH2 → Ta(GeH2Cl)(CH3)3Cl", "note": "Its own record has doubts.", "ωB97M-V": -100.8, "PW6B95-D3(BJ)": -116.8, "PBE0-D3(BJ)": -112.5, "r²SCAN-D4": -108.2}, {"member": "Ta(CH3)3Cl2 + SiCl2 → Ta(SiCl3)(CH3)3Cl", "note": "Its own record has doubts.", "ωB97M-V": -77.5, "PW6B95-D3(BJ)": -80.9, "PBE0-D3(BJ)": -96.7, "r²SCAN-D4": -86.1}, {"member": "Ta(CH3)3Cl2 + SiF2 → Ta(SiClF2)(CH3)3Cl", "note": "Its own record has doubts.", "ωB97M-V": -66.7, "PW6B95-D3(BJ)": -75.3, "PBE0-D3(BJ)": -89.2, "r²SCAN-D4": -89.1}, {"member": "Ta(CH3)3Cl2 + SiH2 → Ta(SiH2Cl)(CH3)3Cl", "note": "Its own record has doubts.", "ωB97M-V": -147.9, "PW6B95-D3(BJ)": -160.1, "PBE0-D3(BJ)": -166.5, "r²SCAN-D4": -161.9}, {"member": "Ta(CH3)3Cl2 + SiHCl → Ta(SiHCl2)(CH3)3Cl", "note": "Its own record has doubts.", "ωB97M-V": -119.2, "PW6B95-D3(BJ)": -127.6, "PBE0-D3(BJ)": -139.6, "r²SCAN-D4": -134.0}], "agreement": {"margin": 4.0, "all methods": {"on_each_member's_sign": {"agree": 5, "disagree": 0}, "on_each_pair's_order": {"agree": 9, "disagree": 0, "too_close_to_tell": 1}}, "PW6B95-D3(BJ) against ωB97M-V": {"on_each_member's_sign": {"agree": 5, "disagree": 0}, "on_each_pair's_order": {"agree": 10, "disagree": 0}, "mean_difference": -9.72, "mean_absolute_difference_as_percent_of_the_mean_size": 9.5, "mean_absolute_difference_in_changes_between_members_as_percent_of_their_mean_size": 14.2}, "PBE0-D3(BJ) against ωB97M-V": {"on_each_member's_sign": {"agree": 5, "disagree": 0}, "on_each_pair's_order": {"agree": 10, "disagree": 0}, "mean_difference": -18.5, "mean_absolute_difference_as_percent_of_the_mean_size": 18.0, "mean_absolute_difference_in_changes_between_members_as_percent_of_their_mean_size": 11.5}, "r²SCAN-D4 against ωB97M-V": {"on_each_member's_sign": {"agree": 5, "disagree": 0}, "on_each_pair's_order": {"agree": 9, "disagree": 0, "too_close_to_tell": 1}, "mean_difference": -13.4, "mean_absolute_difference_as_percent_of_the_mean_size": 13.1, "mean_absolute_difference_in_changes_between_members_as_percent_of_their_mean_size": 17.7}}}]}